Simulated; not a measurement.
{"material": "ZnO with Na on 25% of the cation sites and Sc on 25% of the cation sites, stress-free", "wanted": "its permittivity, stiffness and piezoelectric constants", "series": ["ZnO with 12 Na on cation sites and 12 X on cation sites, in a cell of 48 formula units, stress-free: the element X changes", "ZnO with n Na on cation sites and n Sc on cation sites, in a cell of 48 formula units, stress-free: the number n changes"], "method": "Plane-wave PAW DFT, at 0 K, in a neutral periodic cell of 48 formula units, Zn24Na12Sc12O48, with a smooth cutoff centred at 570 eV. Structures were searched with the learned potential PET-MAD, and relaxed on the forces of r²SCAN+rVV10. The cations are in one fixed quasi-random arrangement. The cell's a and c are relaxed, and it keeps its hexagonal shape.", "phases": {"wurtzite": {"not_found": "It had 9 of its 24 columns turn over. It ended with a mean buckling of -0.02 Å, 10 columns flat, and its atoms 0.24 Å rms sideways from their sites."}}, "run_times": ["one phase's search with PET-MAD, and its r²SCAN+rVV10 relaxations, 2 runs (96 atoms): 406 to 1,055 s each on 8 vCPUs (Intel Xeon)."]}